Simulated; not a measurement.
{"formula": "Ge3O4", "space_group": "P4_2/mbc", "property": "phonon spectrum", "method": {"name": "harmonic phonons by finite displacements in r²SCAN", "program": "The DFT code for the forces and phonopy 4.13 for the dynamical matrices, with our own scripts for the force constants, their interpolation and the sums", "known_error": "In our tests of r²SCAN on insulators without moments, the highest optical frequency at Γ, without any longitudinal shift, was typically 1.3% from the measured one (91 crystals) and the entropy at 298 K 1.2% (62), with nine in ten within about 6 and 4%, but one soft polar mode was 30% too low. Those tests had phonopy's usual interpolation, and not this one, which hasn't been tested against measurement. It's least sure for the softest sound waves, which it can make too stiff or too soft, and so for the displacements, above all in layers, chains or molecules."}, "notes": ["The force constants are from frozen waves at 6 distinct wavevectors, on a superlattice that is at least 11 Å across.", "The LO–TO splitting is from Born charges and ε∞ found by perturbation theory with r²SCAN.", "The sums over the modes are given whether or not the crystal survives to each temperature, and leave out anharmonicity and thermal expansion.", "An instability between the calculated wavevectors could be missed, as could a weak one to a uniform strain.", "The Debye temperature is that of a Debye spectrum with the same mean frequency, and can lie far from the usual one, which rests on the sound waves.", "The remaining notes are on the crystal's structure and ground state.", "The gap in r²SCAN is typically 20 to 30% too narrow, by our tests."], "caution": "The crystal's structure or ground state is in some doubt; see the notes after the results.", "structure": {"cell": {"a": 8.042, "c": 5.641}, "sites": [["Ge", "4d", 0, 0.5, 0.25], ["Ge", "8h", 0.148, 0.1674, 0], ["O", "8g", 0.3317, 0.8317, 0.25], ["O", "8h", 0.1023, 0.6203, 0]], "relaxed_in": "r²SCAN", "starting_structure": "a guess, made by putting other elements into another crystal's structure, and relaxing or resizing it with learned potentials"}, "values": {"has_imaginary_modes": false, "highest_frequency_cm-1": 704, "optical_frequencies_at_gamma_cm-1": [78, 78, 88, 99, 111, 111, 128, 132, 132, 137, 139, 139, 139, 141, 153, 158, 169, 169, 172, 183, 183, 215, 220, 220, 220, 229, 237, 237, 239, 244, 246, 263, 263, 274, 288, 288, 291, 332, 332, 340, 376, 393, 393, 402, 405, 408, 408, 409, 418, 418, 419, 429, 429, 431, 434, 450, 457, 460, 460, 474, 504, 504, 513, 527, 527, 527, 561, 564, 588, 588, 597, 597, 611, 622, 622, 634, 648, 649, 691, 696, 704], "frequencies_at_zone_boundary_cm-1": {"M": [31, 31, 54, 54, 83, 83, 99, 99, 111, 111, 138, 138, 139, 139, 143, 143, 144, 144, 165, 165, 169, 169, 182, 182, 214, 214, 226, 226, 236, 236, 236, 236, 238, 238, 278, 278, 278, 278, 289, 289, 334, 334, 369, 369, 385, 385, 396, 396, 418, 418, 419, 419, 424, 424, 430, 430, 435, 435, 438, 438, 461, 461, 504, 504, 521, 521, 539, 539, 553, 553, 570, 570, 588, 588, 619, 619, 642, 642, 658, 658, 681, 681, 694, 694], "X": [53, 53, 69, 69, 82, 82, 83, 83, 111, 111, 134, 134, 136, 136, 144, 144, 149, 149, 155, 155, 172, 172, 184, 184, 220, 220, 222, 222, 234, 234, 240, 240, 244, 244, 275, 275, 281, 281, 288, 288, 329, 329, 369, 369, 396, 396, 405, 405, 413, 413, 416, 416, 425, 425, 428, 428, 437, 437, 441, 441, 462, 462, 508, 508, 516, 516, 521, 521, 575, 575, 586, 586, 589, 589, 600, 600, 630, 630, 643, 643, 693, 693, 696, 696], "Z": [69, 69, 77, 77, 111, 111, 112, 112, 118, 118, 124, 124, 129, 129, 139, 139, 144, 144, 145, 145, 195, 195, 207, 207, 221, 221, 227, 227, 246, 246, 257, 257, 259, 259, 272, 272, 287, 287, 314, 314, 319, 319, 329, 329, 354, 354, 365, 365, 379, 379, 410, 410, 441, 441, 445, 445, 452, 452, 472, 472, 493, 493, 518, 518, 524, 524, 551, 551, 552, 552, 594, 594, 595, 595, 604, 604, 642, 642, 646, 646, 676, 676, 682, 682], "R": [78, 78, 82, 82, 96, 96, 110, 110, 115, 115, 123, 123, 127, 127, 130, 130, 157, 157, 162, 162, 199, 199, 207, 207, 218, 218, 219, 219, 244, 244, 251, 251, 271, 271, 275, 275, 288, 288, 299, 299, 324, 324, 324, 324, 360, 360, 372, 372, 389, 389, 392, 392, 427, 427, 432, 432, 472, 472, 480, 480, 499, 499, 511, 511, 527, 527, 545, 545, 563, 563, 572, 572, 602, 602, 616, 616, 634, 634, 648, 648, 676, 676, 680, 680], "A": [88, 88, 88, 88, 102, 102, 102, 102, 104, 104, 104, 104, 145, 145, 145, 145, 156, 156, 156, 156, 203, 203, 203, 203, 210, 210, 210, 210, 251, 251, 251, 251, 270, 270, 270, 270, 304, 304, 304, 304, 318, 318, 318, 318, 368, 368, 368, 368, 382, 382, 382, 382, 439, 439, 439, 439, 468, 468, 468, 468, 504, 504, 504, 504, 541, 541, 541, 541, 558, 558, 558, 558, 627, 627, 627, 627, 632, 632, 632, 632, 677, 677, 677, 677]}, "dispersion_cm-1": {"(ζ, 0, 0)": {"ζ = 0": [0, 0, 0, 78, 78, 88, 99, 111, 116, 128, 132, 136, 137, 139, 139, 139, 141, 153, 158, 169, 172, 173, 183, 183, 215, 220, 220, 220, 229, 237, 237, 239, 243, 246, 263, 274, 288, 288, 291, 296, 332, 336, 340, 376, 393, 395, 402, 405, 408, 409, 417, 417, 419, 428, 429, 431, 434, 450, 457, 460, 460, 474, 478, 504, 504, 513, 527, 527, 561, 564, 588, 588, 594, 597, 597, 611, 622, 634, 648, 649, 680, 691, 696, 704], "ζ = 1/4*": [28, 36, 45, 72, 80, 86, 92, 105, 111, 119, 131, 136, 137, 138, 143, 146, 146, 148, 149, 162, 178, 178, 180, 180, 218, 220, 220, 222, 230, 237, 238, 240, 242, 248, 265, 275, 286, 288, 288, 292, 330, 331, 351, 383, 387, 398, 401, 409, 410, 410, 416, 417, 417, 428, 429, 434, 436, 445, 448, 451, 461, 462, 500, 506, 507, 516, 524, 525, 566, 572, 587, 587, 587, 595, 596, 610, 624, 637, 640, 647, 686, 692, 695, 702], "ζ = 1/2": [53, 53, 69, 69, 82, 82, 83, 83, 111, 111, 134, 134, 136, 136, 144, 144, 149, 149, 155, 155, 172, 172, 184, 184, 220, 220, 222, 222, 234, 234, 240, 240, 244, 244, 275, 275, 281, 281, 288, 288, 329, 329, 369, 369, 396, 396, 405, 405, 413, 413, 416, 416, 425, 425, 428, 428, 437, 437, 441, 441, 462, 462, 508, 508, 516, 516, 521, 521, 575, 575, 586, 586, 589, 589, 600, 600, 630, 630, 643, 643, 693, 693, 696, 696]}, "(ζ, ζ, 0)": {"ζ = 0": [0, 0, 0, 78, 78, 88, 99, 111, 116, 128, 132, 136, 137, 139, 139, 139, 141, 153, 158, 169, 172, 173, 183, 183, 215, 220, 220, 220, 229, 237, 237, 239, 243, 246, 263, 274, 288, 288, 291, 296, 332, 336, 340, 376, 393, 395, 402, 405, 408, 409, 417, 417, 419, 428, 429, 431, 434, 450, 457, 460, 460, 474, 478, 504, 504, 513, 527, 527, 561, 564, 588, 588, 594, 597, 597, 611, 622, 634, 648, 649, 680, 691, 696, 704], "ζ = 1/4*": [17, 36, 67, 76, 81, 82, 85, 95, 112, 117, 135, 135, 138, 142, 143, 144, 145, 148, 148, 169, 169, 170, 183, 185, 215, 215, 222, 226, 231, 237, 238, 239, 241, 250, 266, 277, 286, 286, 287, 289, 330, 330, 357, 383, 384, 397, 397, 401, 414, 415, 416, 417, 418, 429, 432, 433, 435, 439, 440, 445, 460, 463, 504, 508, 511, 517, 524, 536, 551, 571, 581, 586, 588, 589, 607, 608, 631, 639, 646, 655, 680, 692, 695, 699], "ζ = 1/2": [31, 31, 54, 54, 83, 83, 99, 99, 111, 111, 138, 138, 139, 139, 143, 143, 144, 144, 165, 165, 169, 169, 182, 182, 214, 214, 226, 226, 236, 236, 236, 236, 238, 238, 278, 278, 278, 278, 289, 289, 334, 334, 369, 369, 385, 385, 396, 396, 418, 418, 419, 419, 424, 424, 430, 430, 435, 435, 438, 438, 461, 461, 504, 504, 521, 521, 539, 539, 553, 553, 570, 570, 588, 588, 619, 619, 642, 642, 658, 658, 681, 681, 694, 694]}, "(0, 0, ζ)": {"ζ = 0": [0, 0, 0, 78, 78, 88, 99, 111, 111, 128, 132, 132, 137, 139, 139, 139, 146, 153, 158, 169, 169, 172, 183, 183, 215, 220, 220, 220, 229, 237, 237, 239, 246, 251, 263, 263, 274, 288, 288, 291, 332, 332, 340, 376, 393, 393, 402, 405, 408, 408, 409, 417, 417, 419, 429, 429, 431, 434, 457, 460, 460, 474, 504, 504, 512, 527, 527, 527, 561, 564, 588, 588, 597, 597, 611, 622, 622, 634, 648, 649, 665, 691, 696, 704], "ζ = 1/4*": [40, 40, 80, 80, 87, 102, 108, 109, 109, 127, 127, 128, 136, 136, 138, 147, 147, 149, 153, 153, 173, 199, 199, 199, 209, 220, 220, 222, 226, 231, 253, 253, 257, 261, 261, 266, 284, 285, 285, 286, 327, 327, 343, 369, 376, 376, 384, 391, 391, 394, 399, 413, 424, 436, 436, 449, 449, 451, 455, 461, 478, 478, 493, 520, 520, 530, 530, 548, 554, 574, 574, 594, 594, 605, 615, 615, 618, 626, 654, 658, 660, 687, 691, 692], "ζ = 1/2": [69, 69, 77, 77, 111, 111, 112, 112, 118, 118, 124, 124, 129, 129, 139, 139, 144, 144, 145, 145, 195, 195, 207, 207, 221, 221, 227, 227, 246, 246, 257, 257, 259, 259, 272, 272, 287, 287, 314, 314, 319, 319, 329, 329, 354, 354, 365, 365, 379, 379, 410, 410, 441, 441, 445, 445, 452, 452, 472, 472, 493, 493, 518, 518, 524, 524, 551, 551, 552, 552, 594, 594, 595, 595, 604, 604, 642, 642, 646, 646, 676, 676, 682, 682]}}, "density_of_states": {"bin_width_cm-1": 40, "percent_of_modes": [0, 3, 8, 10, 5, 8, 8, 5, 3, 8, 8, 6, 5, 4, 6, 5, 4, 3]}, "mean_frequency_cm-1": 348, "mean_frequency_by_element_cm-1": {"Ge": 212, "O": 450}, "debye_temperature_of_the_mean_frequency_K": 668, "widest_gap_cm-1": 0, "zero_point_energy_meV_per_atom": 64.8, "vibrational_free_energy_meV_per_atom": {"50 K": 65, "100 K": 63, "200 K": 54, "298 K": 37, "600 K": -51, "1000 K": -223}, "vibrational_entropy_J_per_K_mol_atoms": {"50 K": 1.4, "100 K": 5.0, "200 K": 13.0, "298 K": 19.9, "600 K": 35.0, "1000 K": 47.2}, "isochoric_heat_capacity_J_per_K_mol_atoms": {"50 K": 3.0, "100 K": 7.9, "200 K": 15.3, "298 K": 19.3, "600 K": 23.2, "1000 K": 24.3}, "isochoric_specific_heat_at_298_K_J_per_g_K": 0.478, "mean_on_site_force_constant_N_per_m": {"Ge": 260, "O": 215}, "rms_displacement_along_one_axis_at_298_K_Å": {"Ge": 0.082, "O": 0.087}, "rms_displacement_along_one_axis_at_0_K_Å": {"Ge": 0.039, "O": 0.055}, "rms_displacement_by_axis_at_298_K_Å": {"Ge": {"c": 0.08, "perpendicular to c": 0.083}, "O": {"c": 0.073, "perpendicular to c": 0.093}}}, "ground_state": {"method": "r²SCAN", "program": "dft", "energy_above_hull_meV_per_atom": 100, "magnetic_order": "none"}, "notes_on_the_results": {"notes": ["For the interpolation, each force constant, apart from the dipoles' part, which is summed by Ewald's method, is shared among its pair's periodic images, with weights that fall as the seventh power of their distance, and the shares are then adjusted to meet Born and Huang's conditions of rotational invariance and zero stress. That leaves the modes at the superlattice's own wavevectors as they were calculated.", "The optical frequencies at Γ are without the shift of the longitudinal modes, which takes none above the highest.", "The zone's boundary is listed only where a wave doubles the cell. The softest mode there has 79% of its kinetic energy on Ge and 21% on O, and moves the atoms mostly perpendicular to c.", "The spectrum has no gap wider than 6 cm⁻¹.", "The dispersion's lines are in the reciprocal axes of the conventional cell, and run from Γ up to the wave that doubles the primitive cell. A point with * is interpolated, which is least sure for the lowest branches, and can make a real mode imaginary, or an imaginary one real. At ζ = 0 the longitudinal modes have their shift for that direction.", "The remaining notes are on the crystal's structure and ground state.", "The crystal's relaxation began in space group Pbam with 28 atoms in the primitive cell, and ended within 0.03 Å of the higher symmetry of space group P4_2/mbc.", "Learned potentials relaxed some other structures of this formula and put them higher, and DFT didn't calculate them, so one may still be lower."]}, "run_times": {"this_property": ["r²SCAN single point (28 atoms, 64 k-points): 25 s on 4 vCPUs (AMD EPYC).", "r²SCAN single point, 57 runs: from 15 s (28 atoms, 64 k-points) to 55 s (56 atoms, 32 k-points) on 16 vCPUs (AMD EPYC), summing to 29 min.", "r²SCAN DFPT permittivity and Born charges with their ground state (28 atoms, 48 k-points, further k-points of its own for the field's response): 26 s on 16 vCPUs (AMD EPYC).", "phonopy, phonon spectrum and thermal properties from given force constants (28 atoms): 3 s on 4 vCPUs (AMD EPYC).", "phonopy, phonon spectrum and thermal properties from given force constants (28 atoms): 21 s on 1 vCPU (Intel Xeon).", "phonopy, phonon density of states from given force constants (28 atoms): 3 s on 1 vCPU (Intel Xeon).", "phonopy, phonon dispersion from given force constants (28 atoms): 1 s on 1 vCPU (Intel Xeon).", "Together these used 7.9 vCPU-hours."]}}